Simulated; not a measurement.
{"material": "Pm-3m CuAu₃(111) on P6₃/mmc BaAgSb(0001)", "family": "metals on semiconductors and insulators", "design": {"substrate": "BaAgSb", "film": "CuAu3", "fit": 1}, "method": "One abrupt interface between two stoichiometric slabs in vacuum, at 0 K, with the film strained to the substrate. Indices are on the axes of each space group's standard setting. Each crystal was relaxed beforehand in r²SCAN+rVV10 in VASP. The learned potential PET-MAD ranked its faces and endings, and with D3 chose the arrangement, and but for magnetic metals and some other magnets set the film's thinning and inner displacements and each slab's far face, which DFT holds as they are. r²SCAN+rVV10 in our DFT code (PAW, 480 eV, dipole correction) relaxed up to 6 Å on each side of the interface, and the same atoms of each slab alone, for up to three pairs of endings. The values are those of the pair with the highest work of separation less the cost of its two cuts, which is the potential's less what the bare slabs gain in DFT. Band edges are those of the unstrained bulk crystals in HSE06, plus any spin–orbit shift from r²SCAN in VASP, lined up by the atoms' potentials in each slab's middle, and followed to the interface along any field there.", "check_against_measurements": {"summary": "The barriers were compared with published measurements on 249 pairs, whatever face was measured and with a pair's two barriers related by its measured gap, and were 0.45 eV off for electrons and 0.53 for holes (root mean square), with the largest misses on wide gaps. Their differences between two substrates under one metal beat predicting none, though for electrons only narrowly without the gaps of over 5 eV, but those between two metals on one substrate didn't: they were 0.44 eV off against 0.38, though 70% of those measured at 0.2 eV or more had the right sign. The works were compared with those of 62 pairs, mostly from liquid drops on ceramics or glass and then raised by 28% (the median by which the solid metals' calculated surface energies exceed their liquids' measured surface tensions), and were 0.76 J/m² too high on average, most of all on nitrides, SiC and diamond, and their differences were worse than predicting none (1.04 against 0.54 J/m²). The dipole is unchecked. Where two metals' barriers were calculated to differ by 0.65 eV or more, the measured difference was typically a third of that, so a ranking of metals is the calculation's, and may not hold in real contacts. The 25 electron barriers that were calculated at 0.6 eV or less, with 1.5 eV or more for holes, were 0.5 eV too low on average. About a fifth of the library was added after this comparison: most of its magnets, ordered alloys and semimetals, every crystal of over 24 atoms, and those with Pr, Nd or a noble gas. Eleven electron barriers with those metals, seven of them Cr's, were then 0.77 eV off, or 0.43 without Cr on BN, which was 2.2 eV too low. Three more were stopped unfinished.", "properties": {"electron barrier": {"bar": "missed, with an error in a change of substrate of 0.63 eV, against a bar of 0.40 and 1.31 for predicting no change", "least_change_taken_as_resolved": "0.65 eV"}, "hole barrier": {"bar": "missed, with an error in a change of substrate of 0.80 eV, against a bar of 0.40 and 1.71 for predicting no change", "least_change_taken_as_resolved": "0.8 eV"}}, "failed": {"a barrier's change between two metals on one substrate": "an error of 0.44 eV, against a bar of 0.40 and 0.38 for predicting no change", "work of separation": "an error in a change of 1.04 J/m², against a bar of 0.45 and 0.54 for predicting no change"}}, "known_limit": "Against measurements of liquid metals on crystals with a gap, this method's works of separation did worse than predicting no change. They are those of ideal, clean faces, and can be many times the measured ones, above all on diamond, SiC and nitrides.", "warnings": ["Nothing tests how far the two crystals would react in time, or whether this interface could be grown. Other faces, endings or oxygen contents can give very different values."], "caution": "Some of these results are doubtful; see the notes after them.", "substrate": {"formula": "BaAgSb", "space_group": "P6_3/mmc", "lattice_lengths_A": [4.844, 4.844, 9.208], "face": "(0001)", "cells_in_the_ending": 2, "outer_planes_before_relaxing": "Ba, Ag₂Sb₂ at 2.3 Å", "on_the_relaxed_bare_face": "each element's outermost atom lies at a depth of 0.0 Å for Ba, 1.7 Å for Sb and 1.8 Å for Ag", "hse06_gap_eV": 0.35, "r2scan_rvv10_gap_without_spin_orbit_coupling_eV": 0.26, "spin_orbit_coupling_included": true, "bare_ionisation_energy_eV": 1.1, "bare_electron_affinity_eV": 0.75}, "film": {"formula": "CuAu3", "space_group": "Pm-3m", "lattice_lengths_A": [3.999, 3.999, 3.999], "face": "(111)", "cells_in_the_ending": 1, "outer_planes_before_relaxing": "CuAu₃, CuAu₃ at 2.3 Å", "on_the_relaxed_bare_face": "each element's outermost atom lies at a depth of 0.0 Å for Au and 0.2 Å for Cu", "note": "The lattice lengths are the unstrained crystal's, and the bare levels the strained film's.", "bare_work_function_eV": 5.21}, "fit": "3 cells of CuAu₃(111) on 4 of BaAgSb(0001), with [11-2] along [11-20], in 81.3 Å² and 120 atoms; the film is strained by −1.1% and −1.1% in the plane and +1.5% along its normal", "values": {"electron_barrier_eV": 0.84, "hole_barrier_eV": -0.48, "work_of_separation_J_per_m2": 0.9, "shortest_distance_across_A": 3.19, "interface_dipole_eV": 3.63}, "standard_errors": {"electron_barrier_eV": 0.48, "hole_barrier_eV": 0.48, "interface_dipole_eV": 0.48}, "definitions": {"electron_barrier_eV": "The substrate's conduction edge less the Fermi level.", "hole_barrier_eV": "The Fermi level less the substrate's valence edge.", "work_of_separation_J_per_m2": "The energy to part the interface into two relaxed slabs, with the film still strained.", "shortest_distance_across_A": "The shortest distance between an atom of the substrate and one of the film.", "interface_dipole_eV": "How far joining raises the film's levels against the substrate's, from where a common vacuum level puts them.", "standard_errors": "Rough allowances for tied endings, a field in a slab, charge in r²SCAN's bands or a semimetal's gap on the k-mesh. They aren't statistical, and leave out the method's own error."}, "search": ["the learned potential PET-MAD, with D3's dispersion, relaxed 32 placings, and has a work of separation of 0.95 J/m² for this one", "BaAgSb(0001) is made neutral by a partly filled outer plane, and ends, before relaxing and in 2 cells of its face, in Ba, Ag₂Sb₂ at 2.3 Å", "CuAu₃ ends, before relaxing and in one cell of its face, in CuAu₃, CuAu₃ at 2.3 Å"], "other_endings": [], "bonding": "shortest distance across 3.19 Å (Au–Ba, the film's atom first); contacts within 1.17 times their covalent radii and 0.7 Å of both atoms' shortest: Au–Ba 7.4 per nm² at 3.19–3.62 Å, Cu–Ba 2.5 per nm² at 3.23–3.30 Å", "structure": {"cell_A": [[-9.688, 0.0, 0.0], [4.844, -8.39, 0.0], [0.0, 0.0, 48.0]], "symbols": "Ba Ag Sb Ag Sb Ba Ba Ag Sb Ag Sb Ba Ba Ag Sb Ag Sb Ba Ba Ag Sb Ag Sb Ba Ba Ag Sb Ag Sb Ba Ba Ag Sb Ag Sb Ba Ba Ag Sb Ag Sb Ba Ba Ag Sb Ag Sb Ba Ba Ag Sb Ag Sb Ba Ba Ag Sb Ag Sb Ba Cu Au Au Au Cu Au Au Au Cu Au Au Au Cu Au Au Au Cu Au Au Au Cu Au Au Au Cu Au Au Au Cu Au Au Au Cu Au Au Au Cu Au Au Au Cu Au Au Au Cu Au Au Au Cu Au Au Au Cu Au Au Au Cu Au Au Au", "substrate_atoms": 60, "positions_from_the_learned_potential_A": [[2.3, -4.26, 6.66], [-0.05, -2.82, 8.73], [-2.41, -1.39, 8.69], [-2.36, -6.95, 8.49], [-4.84, -5.59, 8.45], [-7.24, -4.18, 10.91], [-2.45, -4.21, 10.85], [-2.42, -1.4, 13.2], [-0.0, -2.8, 13.2], [-4.84, -5.59, 13.2], [-2.42, -6.99, 13.2], [2.42, -4.2, 15.5], [-2.42, -4.2, 15.5], [-0.0, -2.8, 17.8], [-2.42, -1.4, 17.8], [-2.42, -6.99, 17.8], [-4.84, -5.59, 17.8], [2.42, -4.2, 20.1], [-2.42, -4.2, 20.1], [-2.42, -1.4, 22.4], [-0.0, -2.8, 22.4], [-4.84, -5.59, 22.4], [-2.42, -6.99, 22.4], [2.39, -4.2, 24.82], [-2.4, -4.18, 24.76], [0.05, -2.77, 27.18], [-2.42, -1.42, 27.01], [-2.45, -7.02, 26.99], [-4.85, -5.6, 26.88], [-2.56, -4.28, 29.17], [-0.12, -0.07, 6.66], [2.38, -7.02, 8.73], [0.01, -5.59, 8.69], [-4.78, -2.76, 8.49], [-7.26, -1.4, 8.45], [-4.82, -8.38, 10.91], [-4.87, -0.01, 10.85], [-0.0, -5.59, 13.2], [2.42, -6.99, 13.2], [-7.27, -1.4, 13.2], [-4.84, -2.8, 13.2], [0.0, 0.0, 15.5], [-4.84, 0.0, 15.5], [2.42, -6.99, 17.8], [-0.0, -5.59, 17.8], [-4.84, -2.8, 17.8], [-7.27, -1.4, 17.8], [0.0, 0.0, 20.1], [-4.84, 0.0, 20.1], [-0.0, -5.59, 22.4], [2.42, -6.99, 22.4], [-7.27, -1.4, 22.4], [-4.84, -2.8, 22.4], [-0.02, -0.03, 24.82], [0.02, -8.38, 24.76], [2.47, -6.97, 27.12], [-0.01, -5.59, 27.01], [-4.89, -2.82, 26.99], [-7.25, -1.39, 26.97], [0.04, -8.36, 29.18], [2.73, -4.96, 41.14], [0.31, -0.78, 41.34], [-4.53, -6.35, 41.34], [2.71, -7.76, 41.34], [1.11, -7.76, 38.94], [3.54, -6.37, 38.92], [-1.31, -0.76, 38.91], [1.1, -4.96, 38.91], [4.34, -7.76, 36.58], [1.92, -3.56, 36.58], [1.92, -6.36, 36.58], [-5.35, -4.96, 36.58], [2.72, -4.97, 34.18], [0.3, -0.77, 34.19], [-4.56, -6.38, 34.24], [2.74, -7.76, 34.25], [1.13, -7.69, 32.11], [3.49, -6.3, 31.76], [-6.19, -3.54, 31.76], [1.09, -4.93, 31.77], [-2.12, -7.76, 41.14], [-4.53, -3.58, 41.34], [-4.53, -0.76, 41.34], [-6.98, -2.17, 41.34], [1.11, -2.16, 38.94], [-6.15, -0.77, 38.92], [-6.15, -3.56, 38.91], [-3.74, -7.76, 38.91], [-5.35, -2.16, 36.58], [-2.93, -6.36, 36.58], [-7.77, -0.77, 36.58], [-0.51, -7.76, 36.58], [-2.14, -7.75, 34.26], [-4.55, -3.55, 34.24], [-4.55, -0.77, 34.24], [-6.96, -2.19, 34.25], [1.09, -2.13, 31.98], [-6.27, -0.72, 31.91], [-1.35, -6.32, 31.77], [-3.77, -7.68, 31.74], [-2.12, -2.16, 41.14], [0.31, -6.38, 41.34], [0.31, -3.55, 41.34], [-2.13, -4.97, 41.34], [-3.74, -4.96, 38.94], [-1.31, -3.57, 38.92], [-1.31, -6.35, 38.91], [-3.74, -2.16, 38.91], [-0.51, -4.96, 36.58], [-2.93, -0.77, 36.58], [-2.93, -3.56, 36.58], [-0.51, -2.16, 36.58], [-2.13, -2.14, 34.26], [0.28, -6.35, 34.24], [0.32, -3.58, 34.26], [-2.12, -4.96, 34.24], [-3.81, -4.95, 32.09], [-1.29, -3.44, 31.93], [-1.38, -0.7, 31.74], [-3.76, -2.14, 31.77]], "relaxed_positions_A": [[2.3, -4.26, 6.66], [-0.05, -2.82, 8.73], [-2.41, -1.39, 8.69], [-2.36, -6.95, 8.49], [-4.84, -5.59, 8.45], [-7.24, -4.18, 10.91], [-2.45, -4.21, 10.85], [-2.42, -1.4, 13.2], [0.0, -2.8, 13.2], [-4.84, -5.59, 13.2], [-2.42, -6.99, 13.2], [2.42, -4.2, 15.5], [-2.42, -4.2, 15.5], [0.0, -2.8, 17.8], [-2.42, -1.4, 17.8], [-2.42, -6.99, 17.8], [-4.84, -5.59, 17.8], [2.42, -4.2, 20.1], [-2.42, -4.2, 20.1], [-2.42, -1.4, 22.4], [0.0, -2.8, 22.4], [-4.84, -5.59, 22.4], [-2.42, -6.99, 22.4], [2.41, -4.19, 24.78], [-2.39, -4.19, 24.72], [0.03, -2.76, 27.18], [-2.39, -1.42, 27.02], [-2.46, -7.02, 26.98], [-4.83, -5.61, 26.92], [-2.55, -4.29, 29.16], [-0.12, -0.07, 6.66], [2.38, -7.02, 8.73], [0.01, -5.59, 8.69], [-4.78, -2.76, 8.49], [-7.26, -1.4, 8.45], [-4.82, -8.38, 10.91], [-4.87, -0.01, 10.85], [0.0, -5.59, 13.2], [2.42, -6.99, 13.2], [-7.27, -1.4, 13.2], [-4.84, -2.8, 13.2], [0.0, 0.0, 15.5], [-4.84, 0.0, 15.5], [2.42, -6.99, 17.8], [0.0, -5.59, 17.8], [-4.84, -2.8, 17.8], [-7.27, -1.4, 17.8], [0.0, 0.0, 20.1], [-4.84, 0.0, 20.1], [0.0, -5.59, 22.4], [2.42, -6.99, 22.4], [-7.27, -1.4, 22.4], [-4.84, -2.8, 22.4], [-0.0, -0.03, 24.78], [0.02, -8.39, 24.73], [2.44, -6.96, 27.11], [0.02, -5.59, 27.03], [-4.88, -2.81, 26.99], [-7.24, -1.41, 27.03], [0.05, -8.38, 29.18], [2.73, -4.93, 41.15], [0.32, -0.75, 41.35], [-4.53, -6.32, 41.35], [2.71, -7.73, 41.35], [1.11, -7.72, 38.95], [3.54, -6.33, 38.93], [-1.31, -0.73, 38.92], [1.11, -4.93, 38.92], [4.34, -7.72, 36.59], [1.92, -3.53, 36.59], [1.92, -6.33, 36.59], [-5.35, -4.93, 36.59], [2.72, -4.96, 34.2], [0.29, -0.75, 34.21], [-4.56, -6.36, 34.27], [2.74, -7.74, 34.27], [1.12, -7.7, 32.15], [3.48, -6.31, 31.78], [-6.2, -3.56, 31.81], [1.08, -4.94, 31.79], [-2.11, -7.73, 41.15], [-4.53, -3.55, 41.35], [-4.53, -0.73, 41.35], [-6.97, -2.14, 41.35], [1.11, -2.13, 38.95], [-6.15, -0.74, 38.93], [-6.15, -3.52, 38.92], [-3.74, -7.73, 38.92], [-5.35, -2.13, 36.59], [-2.92, -6.33, 36.59], [-7.77, -0.73, 36.59], [-0.5, -7.72, 36.59], [-2.14, -7.73, 34.28], [-4.56, -3.53, 34.27], [-4.55, -0.75, 34.27], [-6.96, -2.17, 34.28], [1.08, -2.15, 32.02], [-6.26, -0.73, 31.95], [-1.35, -6.34, 31.81], [-3.77, -7.7, 31.79], [-2.11, -2.13, 41.15], [0.32, -6.35, 41.35], [0.31, -3.52, 41.35], [-2.13, -4.93, 41.35], [-3.73, -4.93, 38.95], [-1.31, -3.54, 38.93], [-1.31, -6.32, 38.92], [-3.74, -2.13, 38.92], [-0.5, -4.93, 36.59], [-2.92, -0.73, 36.59], [-2.92, -3.53, 36.59], [-0.5, -2.13, 36.59], [-2.13, -2.13, 34.28], [0.28, -6.33, 34.27], [0.32, -3.56, 34.28], [-2.12, -4.95, 34.27], [-3.82, -4.95, 32.14], [-1.32, -3.46, 31.98], [-1.39, -0.72, 31.79], [-3.77, -2.15, 31.82]], "largest_force_eV_per_A": 0.015}, "notes_on_the_results": {"warnings": ["BaAgSb's bare levels, and so the dipole, are those of its partly filled plane, and may be far from a real surface's. So may the line-up, where the crystals hardly bond.", "The Fermi level has reached r²SCAN's own valence band, whose carriers hold it back, so the barriers are less sure. The edges are read just behind the relaxed atoms.", "A negative barrier's size isn't reliable, since the edges were corrected after the charge had settled, and the k-mesh misses the band's extremum. It means that there is little or no barrier, and that the other is about the gap."]}, "run_times": ["structure search with the learned potential PET-MAD and D3 (120 atoms): 187 s on 16 vCPUs (AMD EPYC).", "r²SCAN+rVV10 potentials and edges of a bulk crystal in our DFT code (6 atoms): 6 s on 16 vCPUs (AMD EPYC).", "HSE06 band edges of a bulk crystal in our DFT code (6 atoms): 11 s on 16 vCPUs (AMD EPYC).", "r²SCAN+rVV10 relaxation of a slab in our DFT code, 3 runs (60 to 120 atoms): 53 to 658 s each on 16 vCPUs (AMD EPYC, Intel Xeon).", "r²SCAN+rVV10 single point of a slab in our DFT code, 2 runs (60 to 120 atoms): 58 to 557 s each on 16 vCPUs (AMD EPYC, Intel Xeon).", "r²SCAN+rVV10 single point of a slab in our DFT code (60 atoms): 395 s on 16 vCPUs (AMD EPYC)."]}